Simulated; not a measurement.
{"formula": "CaNb3S6", "space_group": "P6_322", "property": "Bader charges", "method": {"name": "r²SCAN, with Bader's analysis of the density", "program": "our DFT code", "known_error": "In our tests on over 100 crystals, our DFT code's and VASP's mean charges of an element differed by 0.01 e in the median, and by about 0.3 e at most, in perchlorates, where our DFT code's match a calculation with all the electrons."}, "notes": ["A Bader charge is not an oxidation state: in a salt it's usually smaller, and in an alloy it also counts how the atoms share the space.", "Our own script averages the atoms' charges, and gives any maximum of the density on a bond between two like atoms of a non-metal or metalloid to those atoms.", "Electrons between the atoms, as in an electride, count as an atom's unless the density has a maximum there."], "values": {"mean_charges_e": {"Ca": 1.54, "Nb": 1.61, "S": -1.06}, "mean_basin_volumes_Å3": {"Ca": 14.1, "Nb": 13.1, "S": 26.0}}, "structure": {"cell": {"a": 5.835, "c": 14.247}, "sites": [["Ca", "2c", "1/3", "2/3", 0.25], ["Nb", "2a", 0, 0, 0], ["Nb", "4f", "1/3", "2/3", 0.5005], ["S", "12i", 0.0016, 0.3329, 0.6088]], "relaxed_in": "r²SCAN", "starting_structure": "a guess, made by putting other elements into another crystal's structure, and relaxing or resizing it with learned potentials"}, "ground_state": {"method": "r²SCAN", "program": "our DFT code", "energy_above_hull_meV_per_atom": 0, "magnetic_order": "none"}, "run_times": {"this_property": ["Our DFT code, r²SCAN single point with Bader charges (20 atoms, 324 k-points): 20 s on 16 vCPUs (AMD EPYC)."]}}